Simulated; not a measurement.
{"property": "nucleation of a metal on a surface: a small cluster, flat against heaped", "metal": "Ti", "atoms": 2, "substrate": "Si(111), with one CH₃ on each top Si atom", "series": ["Ti clusters on Si(111), with one CH₃ on each top Si atom, by the number of atoms", "Clusters of 2 atoms on Si(111), with one CH₃ on each top Si atom, by the metal", "Clusters of 2 Ti atoms, by the substrate"], "slab": "The slab was cut from the bulk crystal, with 3 bilayers and an H-capped back. The lowest bilayer and its H are held. Its cell has 99 atoms. A cluster on top may be only metastable, and bindings can't be compared between metals here.", "method": "Plane-wave PAW DFT, with a dipole correction, a 2×2 k-mesh and 0.03 eV of Gaussian smearing, from which the energies are extrapolated to none. r²SCAN+rVV10 (cutoff 510 eV) chose the structures. PBEsol (510 eV) and rev-vdW-DF2 (510 eV) relaxed those again wherever they give a value, with no wider search. All are on r²SCAN+rVV10's lattice. HSE06+D3(BJ) (510 eV) gives single points on r²SCAN+rVV10's structures. In the DFT code each final energy had a search for lower electronic states with collinear spins, which doesn't try every magnetic order. There is no spin–orbit, zero-point or thermal term, and no vibrations were calculated. The free atom is in each method's lowest state, which needn't be the real atom's.", "search": "The learned potentials PET-MAD-S v1.6.0 and PET-OMat-S v1.0.0 (with D3) and a third one relaxed 406 random, grown and altered starts, some of them as deep as the lone adatom, and any that split or came within 4.3 Å of its periodic image was dropped. r²SCAN+rVV10 at 450 eV on a 1×1 k-mesh shifted off Γ began to relax 25 of their low structures, and went on with 13, of which 5 had the full settings. A potential also chose some of the relaxations' steps, but every structure here ends on DFT's own forces (at most 0.06 eV/Å, or 0.08 in the other relaxed methods).", "definitions": "A cluster is heaped if an atom sits on top of others, or stands over 1.2 Å above one and clearly further from the slab, so an upright one counts. Any other is called flat, and can be tilted, puckered or even three-dimensional. Either may be a saddle. One under which a bond of the slab has parted counts apart, as reacted. Reactions, alloying and defects weren't searched for. But for their difference, the energies are of the lower of flat and heaped, and a positive binding is a gain.", "known_errors": "This method missed our own marks against measurements. In r²SCAN+rVV10, dimers' binding on metals had a median error of 47% (0.09 eV; always guessing the measured median gives 34%), too strong in 6 of 14, with the right sign in 10 of 11 changes over 0.1 eV. Lone atoms' binding, nearly all on metals, had a median error of 26% (0.53 eV; always guessing the measured median gives 15%), too strong in 21 of 26, with the right sign in 48 of 62 changes over 0.1 eV. Whether the flat cluster of six is the lower gave the observed wetting in 50 of 59 pairs, and wrongly said 'wets' in 9 and 'does not wet' in 0, while guessing that metals alone are wetted gets 50. No nitride, silica or passivated face was among these. A search of twice the effort from another seed, on 25 random pairs of this sort, ended over 0.1 eV lower for 8 of 129 structures and as much higher for 1 (by at most 1.2 eV, or 11% of that one's binding against free atoms). It found 6 forms that the first hadn't, and missed 3. With a denser mesh (and a metal one layer thicker) or a wider sheet, the binding per atom of 12 clusters of four against free atoms moved by at most 0.09 eV (2%). Heaped less flat moved by at most 0.11 eV (10% of its mean size), but for one case whose new search missed the lowest heap, by 2.0 eV.", "doubts": ["Some of these results are doubtful; see the notes after them."], "note": "Its flat form's atoms differ in height by 1.2 Å, so that form isn't a level layer.", "agreement_on_the_sign": {"binding per atom, against lone adatoms": "all 4 methods agree"}, "reacted_over_the_lowest_intact_in_r²SCAN+rVV10_eV": -2.3, "structures_in_r²SCAN+rVV10": {"surface_cell_ang": [[11.53, 0.0], [-5.77, 9.99]], "flat": {"shape": "a line", "raised_atoms": 0, "distances_between_neighbours_ang": [2.66], "each_atom's_nearest_in_the_slab_ang": ["H 2.08, H 2.09, H 2.14, H 2.18, H 2.25, H 2.30, C 2.31, C 2.46", "H 2.00, H 2.01, H 2.10, C 2.48, C 2.48, Si 2.49, Si 2.49, Si 2.54"], "heights_over_the_clean_slab's_highest_atom_but_H_ang": [0.14, -1.07], "largest_move_of_a_slab_atom_but_H_ang": 0.31, "atoms'_Hirshfeld_moments_muB": [2.1, -1.0], "moment_of_the_cell_muB": 1.5, "work_function_eV": 2.63, "binding_within_the_cluster_lifted_off_and_frozen_eV": 1.36, "binding_of_that_frozen_cluster_to_the_slab_eV": 2.06, "distance_to_its_periodic_image_ang": 9.6, "atoms_from_its_middle_ang": ["Ti -1.03 -0.58 0.61", "Ti 1.03 0.58 -0.61"], "nearest_slab_atoms_ang": ["H 1.03 -0.70 0.93", "H -0.08 1.25 0.93", "H 2.24 1.24 0.99", "H -2.24 -2.28 1.10", "H -1.86 1.43 0.67", "H 0.35 -2.36 0.69", "H -3.28 -0.81 1.01", "C -3.02 -1.76 0.50", "C -0.89 1.86 0.32", "C 1.18 -1.71 0.33", "Si -0.88 1.84 -1.59", "Si 1.17 -1.70 -1.58", "Si 3.09 1.78 -1.48", "C 3.02 1.83 0.45", "Si -0.84 -0.50 -2.14", "Si 1.14 2.89 -2.24", "Si 3.09 -0.48 -2.24", "Si -2.76 -1.63 -1.44", "H 2.08 -2.09 0.81", "H 2.86 2.86 0.78", "H -0.84 2.83 0.79", "H -3.89 -2.40 0.63"]}, "heaped": {"shape": "a line", "raised_atoms": 1, "distances_between_neighbours_ang": [1.9], "each_atom's_nearest_in_the_slab_ang": ["H 3.34", "H 2.26, H 2.29, H 2.32, H 2.36, H 2.50, H 2.52, C 2.79, C 2.83"], "heights_over_the_clean_slab's_highest_atom_but_H_ang": [3.46, 1.69], "largest_move_of_a_slab_atom_but_H_ang": 0.06, "bader_charge_e": 0.25, "atoms'_Hirshfeld_moments_muB": [1.0, 0.8], "moment_of_the_cell_muB": 2.0, "highest_filled_and_lowest_empty_level_on_the_mesh_from_the_vacuum_eV": [-3.64, -3.56], "binding_within_the_cluster_lifted_off_and_frozen_eV": 1.64, "binding_of_that_frozen_cluster_to_the_slab_eV": 0.5, "distance_to_its_periodic_image_ang": 11.1, "atoms_from_its_middle_ang": ["Ti -0.01 -0.35 0.88", "Ti 0.01 0.35 -0.88"], "nearest_slab_atoms_ang": ["H 1.04 -1.18 -2.18", "H 0.86 1.96 -2.27", "H -1.85 0.38 -2.27", "H -1.15 -1.28 -2.13", "H 2.16 0.24 -2.16", "H -0.91 2.30 -2.17", "C -1.94 -0.67 -2.60", "C 1.97 -0.75 -2.60", "C 0.05 2.62 -2.59"]}, "reacted": {"shape": "a line", "distances_between_neighbours_ang": [2.62], "each_atom's_nearest_in_the_slab_ang": ["H 2.29, C 2.34, H 2.37, H 2.47, Si 2.50, Si 2.51", "H 2.23, C 2.34, H 2.40, H 2.48, Si 2.50, Si 2.50"], "heights_over_the_clean_slab's_highest_atom_but_H_ang": [-1.07, -1.07], "slab_bonds_parted": {"C–Si": 1, "Si–Si": 1}, "largest_move_of_a_slab_atom_but_H_ang": 1.31, "atoms'_Hirshfeld_moments_muB": [0.9, -0.9], "moment_of_the_cell_muB": 0.0, "highest_filled_and_lowest_empty_level_on_the_mesh_from_the_vacuum_eV": [-3.12, -2.76], "distance_to_its_periodic_image_ang": 8.9, "atoms_from_its_middle_ang": ["Ti 0.65 -1.13 0.00", "Ti -0.65 1.13 0.00"], "nearest_slab_atoms_ang": ["H 0.35 2.39 1.55", "H 2.37 -1.13 1.51", "C -0.01 0.00 1.94", "H 0.68 -2.89 1.59", "H -0.94 0.47 2.29", "H -0.15 -1.02 2.33", "H -1.84 2.60 1.62", "Si 1.12 0.67 -1.69", "Si -1.83 -1.05 -0.31", "Si 1.17 2.89 -0.92", "Si -0.81 -2.71 -1.63", "Si -2.75 0.66 -1.62", "Si 3.08 -0.39 -0.92", "C 3.08 -0.45 1.01", "C 1.11 2.96 1.00", "Si 1.14 -3.78 -0.81", "Si -2.73 2.89 -0.80", "C 1.15 -3.77 1.12", "C -2.79 2.84 1.12", "H 0.82 0.45 2.50", "H 2.92 0.53 1.45", "Si 3.05 -2.65 -1.61", "Si -0.81 3.99 -1.61", "H -3.52 2.10 1.45"]}}, "lone_adatom": {"in_r²SCAN+rVV10": {"each_atom's_nearest_in_the_slab_ang": ["H 2.11, H 2.11, H 2.12, Si 2.47, Si 2.47, Si 2.48, C 2.55, C 2.55"], "heights_over_the_clean_slab's_highest_atom_but_H_ang": [-1.15], "largest_move_of_a_slab_atom_but_H_ang": 0.15, "bader_charge_e": 1.09, "atoms'_Hirshfeld_moments_muB": [1.6], "moment_of_the_cell_muB": 2.0, "highest_filled_and_lowest_empty_level_on_the_mesh_from_the_vacuum_eV": [-2.5, -2.43]}}, "free_atom's_unpaired_electrons": {"r²SCAN+rVV10": 4.0}, "bulk_metal_cohesive_energy_eV": {"r²SCAN+rVV10": 4.88}, "clean_slab_in_r²SCAN+rVV10": {"band_edges_from_the_vacuum_on_a_3x3_mesh_through_Gamma_eV": [-3.96, -2.72]}, "notes_on_the_results": {"doubts": ["The lone adatom lies 1.1 Å below the slab's highest atom but H, and so in the surface or a hollow of it.", "An atom of the flat cluster lies 1.1 Å below the slab's highest atom but H, and so in the surface or a hollow of it.", "The flat cluster lies down in the surface or beneath it, and the heaped one higher, so heaped less flat compares two places, and isn't a preference of shape.", "The lone adatom is only metastable. A separate search found one that stretches or opens a bond of the surface, and is more strongly bound by 0.15 eV in r²SCAN+rVV10 (6% of its binding).", "With 2 Ti a reacted structure lies lower in r²SCAN+rVV10, so the intact ones that the energies use are only metastable.", "The program questioned the state or energy of the lone adatom in HSE06+D3(BJ) (gap_may_close)."]}, "run_times": ["relaxations with a learned potential, and not DFT, 6 runs (100 to 101 atoms): 1 to 10 s each on one shared H100.", "search for a cluster's structures on the learned potential PET-MAD-S v1.6.0, 2 runs (100 to 101 atoms): 539 to 546 s each on 8 vCPUs (AMD EPYC, Intel Xeon).", "search for a cluster's structures on the learned potential PET-OMat-S v1.0.0, 2 runs (100 to 101 atoms): 381 to 778 s each on 8 vCPUs (Intel Xeon).", "r²SCAN+rVV10 points of a first look at a cluster, in the DFT code, 12 runs (100 to 101 atoms): 138 to 578 s each on 8 vCPUs (AMD EPYC, AMD EPYC 9755, Intel Xeon).", "r²SCAN+rVV10 points of a first look at a cluster (first steps chosen on PET-MAD-S v1.6.0, corrected to them), in the DFT code, 7 runs (100 to 101 atoms): 95 to 452 s each on 8 vCPUs (AMD EPYC, Intel Xeon).", "r²SCAN+rVV10 points of a first look at a cluster (first steps chosen on PET-OMat-S v1.0.0, corrected to them), in the DFT code, 8 runs (100 to 101 atoms): 100 to 526 s each on 8 vCPUs (AMD EPYC, Intel Xeon).", "r²SCAN+rVV10 points that relax a cluster, in the DFT code, 7 runs (101 atoms): 244 to 695 s each on 8 vCPUs (AMD EPYC, Intel Xeon).", "r²SCAN+rVV10 points that relax a cluster (first steps chosen on PET-OMat-S v1.0.0, corrected to them), in the DFT code, 2 runs (101 atoms): 62 to 1,100 s each on 8 vCPUs (AMD EPYC, Intel Xeon).", "r²SCAN+rVV10 points that relax a cluster (first steps chosen on PET-MAD-S v1.6.0, corrected to them), in the DFT code, 3 runs (100 to 101 atoms): 51 to 143 s each on 8 vCPUs (AMD EPYC, Intel Xeon).", "r²SCAN+rVV10 points that relax a cluster, with the search for lower states (first steps chosen on PET-OMat-S v1.0.0, corrected to them), in the DFT code, 2 runs (101 atoms): 681 to 858 s each on 16 vCPUs (Intel Xeon).", "r²SCAN+rVV10 points that relax a cluster, with the search for lower states, in the DFT code, 2 runs (101 atoms): 897 to 1,481 s each on 16 vCPUs (AMD EPYC 9755, Intel Xeon).", "r²SCAN+rVV10 points that relax a cluster, with the search for lower states (first steps chosen on PET-MAD-S v1.6.0, corrected to them), in the DFT code, 2 runs (100 to 101 atoms): 201 to 385 s each on 16 vCPUs (AMD EPYC).", "search for a cluster's structures at the lone adatom's depth, on the learned potential PET-MAD-S v1.6.0, 3 runs (101 atoms): 130 to 231 s each on 16 vCPUs (AMD EPYC, Intel Xeon).", "search for a cluster's structures at the lone adatom's depth, on the learned potential PET-OMat-S v1.0.0, 3 runs (101 atoms): 100 to 148 s each on 16 vCPUs (AMD EPYC, Intel Xeon).", "r²SCAN+rVV10 points of a first look at a cluster (first steps chosen on PET-MAD-S v1.6.0, corrected to them), in the DFT code, 2 runs (101 atoms): 22 to 24 s each on one H100.", "r²SCAN+rVV10 points of a first look at a cluster (first steps chosen on PET-OMat-S v1.0.0, corrected to them), in the DFT code, 2 runs (101 atoms): 20 to 25 s each on one H100.", "r²SCAN+rVV10 points that relax a cluster (first steps chosen on PET-OMat-S v1.0.0, corrected to them), in the DFT code, 2 runs (101 atoms): 16 to 44 s each on one H100.", "PBEsol points that relax a cluster, with the search for lower states (first steps chosen on PET-OMat-S v1.0.0, corrected to them), in the DFT code (101 atoms): 154 s on 16 vCPUs (AMD EPYC).", "rev-vdW-DF2 points that relax a cluster, with the search for lower states (first steps chosen on PET-OMat-S v1.0.0, corrected to them), in the DFT code (101 atoms): 364 s on 16 vCPUs (Intel Xeon).", "HSE06+D3(BJ) single point of a cluster on its slab, with the search for lower states, in the DFT code, 3 runs (100 to 101 atoms): 1,054 to 3,309 s each on 32 vCPUs (AMD EPYC 9755, Intel Xeon).", "r²SCAN+rVV10 single points of a cluster lifted off its slab, with the search for lower states, in the DFT code, 2 runs (2 atoms): 344 to 563 s each on 8 vCPUs (AMD EPYC 9755).", "PBEsol points that relax a cluster, with the search for lower states, in the DFT code, 2 runs (101 atoms): 281 to 461 s each on 16 vCPUs (AMD EPYC, Intel Xeon).", "rev-vdW-DF2 points that relax a cluster, with the search for lower states, in the DFT code (101 atoms): 294 s on 16 vCPUs (Intel Xeon).", "r²SCAN+rVV10 relaxation of a clean slab (99 atoms): 93 s on 16 vCPUs (AMD EPYC).", "test of whether clusters break a slab's bonds, on the learned potential PET-MAD-S v1.6.0 (103 atoms): 193 s on 4 vCPUs (AMD EPYC).", "test of whether clusters break a slab's bonds, on the learned potential PET-OMat-S v1.0.0 (103 atoms): 410 s on 4 vCPUs (AMD EPYC).", "drawing of a cluster's random starts, 14 runs (100 to 105 atoms): 2 to 3 s each on 4 vCPUs (AMD EPYC, Intel Xeon).", "PBEsol relaxation of a clean slab, 2 runs (99 atoms): 16 to 75 s each on 16 vCPUs (AMD EPYC).", "PBEsol points that relax a cluster, with the search for lower states (first steps chosen on PET-MAD-S v1.6.0, corrected to them), in the DFT code (100 atoms): 160 s on 16 vCPUs (Intel Xeon).", "rev-vdW-DF2 relaxation of a clean slab, 2 runs (99 atoms): 27 to 80 s each on 16 vCPUs (AMD EPYC).", "rev-vdW-DF2 points that relax a cluster, with the search for lower states (first steps chosen on PET-MAD-S v1.6.0, corrected to them), in the DFT code (100 atoms): 225 s on 16 vCPUs (AMD EPYC 9755).", "r²SCAN+rVV10 single point of a clean slab, with the search for lower states, in the DFT code (99 atoms): 90 s on 16 vCPUs (AMD EPYC).", "r²SCAN+rVV10 states of a free atom in the DFT code (1 atoms): 75 s on 8 vCPUs (AMD EPYC).", "r²SCAN+rVV10 relaxation of a bulk metal in the DFT code (2 atoms): 17 s on 8 vCPUs (AMD EPYC).", "r²SCAN+rVV10 single point of a clean slab, for its band edges, in the DFT code (99 atoms): 9 s on one H200.", "PBEsol single point of a clean slab, with the search for lower states, in the DFT code (99 atoms): 69 s on 16 vCPUs (AMD EPYC).", "PBEsol states of a free atom in the DFT code (1 atoms): 69 s on 8 vCPUs (AMD EPYC).", "PBEsol relaxation of a bulk metal in the DFT code (2 atoms): 9 s on 8 vCPUs (AMD EPYC).", "rev-vdW-DF2 single point of a clean slab, with the search for lower states, in the DFT code (99 atoms): 63 s on 16 vCPUs (AMD EPYC).", "rev-vdW-DF2 states of a free atom in the DFT code (1 atoms): 124 s on 8 vCPUs (AMD EPYC).", "rev-vdW-DF2 relaxation of a bulk metal in the DFT code (2 atoms): 12 s on 8 vCPUs (AMD EPYC).", "HSE06+D3(BJ) single point of a clean slab, with the search for lower states, in the DFT code (99 atoms): 29 s on one H100.", "HSE06+D3(BJ) states of a free atom in the DFT code (1 atoms): 41 s on 8 vCPUs (AMD EPYC).", "HSE06+D3(BJ) single point of a clean slab, for its band edges, in the DFT code (99 atoms): 12 s on one H200."]}